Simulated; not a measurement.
{"formula": "Sr3Ga5", "space_group": "Cmcm", "property": "plasma frequency and Fermi velocity", "method": {"name": "r²SCAN", "program": "The DFT code and BoltzTraP2 26.3.1", "known_error": "In our tests on 28 metals, its plasma frequencies missed the measured ones by 13% in the median and were mostly too high, most of all in the magnets Fe and FeSn, at 1.7 and 2.6 times the measured."}, "notes": ["BoltzTraP2 interpolated the bands from 620 irreducible k-points. The sums over the Fermi surface are at 300 K, without spin–orbit coupling. The plasma frequency is Drude's, unscreened. All electrons are taken to have one mean free path λ, which isn't calculated. Correlations that make electrons heavier are left out."], "values": {"plasma_frequency_eV": 2.64, "rms_fermi_velocity_1e5_m_per_s": 4.98, "resistivity_times_mean_free_path_1e-16_ohm_m2": 36.2, "lowest_plasma_frequency_eV": 1.94, "highest_plasma_frequency_eV": 3.5, "resistivity_times_mean_free_path_along_best_axis_1e-16_ohm_m2": 20.3, "resistivity_times_mean_free_path_along_worst_axis_1e-16_ohm_m2": 72.2}, "structure": {"cell": {"a": 4.62, "b": 11.211, "c": 15.568}, "sites": [["Sr", "4c", 0, 0.1249, 0.25], ["Sr", "8f", 0, 0.4101, 0.1078], ["Ga", "4c", 0, 0.8268, 0.25], ["Ga", "8f", 0, 0.121, 0.0323], ["Ga", "8f", 0, 0.2916, 0.5974]], "relaxed_in": "r²SCAN", "starting_structure": "a guess, made by putting other elements into another crystal's structure, and relaxing or resizing it with learned potentials"}, "ground_state": {"method": "r²SCAN", "program": "dft", "energy_above_hull_meV_per_atom": 33, "magnetic_order": "none"}, "notes_on_the_results": {"notes": ["The plasma frequency is 3.50 eV along a, 2.23 along c and 1.94 along b, with a root mean square of 2.64. On their own k-mesh, these sums have 0.27 states per eV and atom at the Fermi level.", "The resistivity times λ is 20.3 × 10⁻¹⁶ Ω m² along a, 50.8 along c and 72.2 along b, with a harmonic mean of 36.2."]}, "run_times": {"this_property": ["r²SCAN single point with band energies, 7 runs (16 atoms, 120 k-points): from 12 s (bands at 50 k-points) to 70 s (bands at 320 k-points) on 16 vCPUs (AMD EPYC), summing to 4.9 min.", "BoltzTraP2, band interpolation and Boltzmann transport, 4 runs (16 atoms, 8 bands): from 2 s (50 irreducible k-points) to 4 s (258 irreducible k-points) on 4 vCPUs (AMD EPYC), summing to 11 s.", "Together these used 79 vCPU-minutes."]}}